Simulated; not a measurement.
{"series": "O replaced by 2 Cl, on bare RuO₂(110)", "what_changes": "the coverage", "about": "These values are gathered from the members' own records, and the series may have further members that aren't given here. A pair of members is compared in the methods that have both. The methods disagree on it if two put it in opposite orders, each by more than any stated margin, and it's otherwise too close to tell if one is within that margin. Signs are counted likewise. A percentage is null where the mean size is within the margin. Agreement between methods doesn't show that they're right.", "quantities": [{"quantity": "the mean energy of O(surface) + 2 HCl(g) → 2 Cl(surface) + H₂O(g), in eV", "methods_and_checks": ["r²SCAN+rVV10, on the lowest structures that a search on learned potentials and DFT's relaxations found. A mean or a change counts from the starting surface. The cell keeps the untreated lattice, so a modified layer can be strained. Energies have no zero-point, thermal or spin–orbit terms, and none is a barrier. These values haven't been checked against measurements."], "members": [{"member": "0.9 per nm², or 1/6 for each (1×1) cell of the unreconstructed face", "note": "The added atoms lie on the surface, and break none of its back bonds. Its own record lists a doubt.", "r²SCAN+rVV10": -2.4, "RPBE": -1.63, "rev-vdW-DF2": -2.33}, {"member": "3.4 per nm², or 2/3 for each (1×1) cell of the unreconstructed face", "note": "The added atoms lie on the surface, and break none of its back bonds. Its own record lists a doubt.", "r²SCAN+rVV10": -2.2, "RPBE": -1.3, "rev-vdW-DF2": -2.11}, {"member": "7.7 per nm², or 3/2 for each (1×1) cell of the unreconstructed face", "note": "Back bonds broken in the cell, besides those of the atoms that were exchanged: 3. Added atoms that lie beneath a neighbour: 2. Atoms other than H, N, O, S and halogens that lie over 1.2 Å from the starting places that they best match: 2 Ru (up to 4.6 Å; 2 lifted by over 1.5 Å, and at most 3.2). Its own record lists a doubt.", "r²SCAN+rVV10": -1.16, "RPBE": -0.42, "rev-vdW-DF2": -1.08}], "agreement": {"margin": 0.03, "RPBE against r²SCAN+rVV10": {"on_each_member's_sign": {"agree": 3, "disagree": 0}, "on_each_pair's_order": {"agree": 3, "disagree": 0}, "mean_difference": 0.803, "mean_absolute_difference_as_percent_of_the_mean_size": 41.8, "mean_absolute_difference_in_changes_between_members_as_percent_of_their_mean_size": 12.9}, "rev-vdW-DF2 against r²SCAN+rVV10": {"on_each_member's_sign": {"agree": 3, "disagree": 0}, "on_each_pair's_order": {"agree": 3, "disagree": 0}, "mean_difference": 0.08, "mean_absolute_difference_as_percent_of_the_mean_size": 4.2, "mean_absolute_difference_in_changes_between_members_as_percent_of_their_mean_size": 1.6}}}, {"quantity": "the change of the work function, in eV", "methods_and_checks": [{"for": ["0.9 per nm², or 1/6 for each (1×1) cell of the unreconstructed face", "3.4 per nm², or 2/3 for each (1×1) cell of the unreconstructed face"], "about": "r²SCAN+rVV10, on the lowest structures that a search on learned potentials and DFT's relaxations found. A mean or a change counts from the starting surface. The cell keeps the untreated lattice, so a modified layer can be strained. Energies have no zero-point, thermal or spin–orbit terms, and none is a barrier. These values haven't been checked against measurements."}, {"for": ["7.7 per nm², or 3/2 for each (1×1) cell of the unreconstructed face"], "about": "r²SCAN+rVV10, on the lowest structures that a search on learned potentials and DFT's relaxations found. A mean or a change counts from the starting surface. The cell keeps the untreated lattice, so a modified layer can be strained. Energies have no zero-point, thermal or spin–orbit terms, and none is a barrier. These values haven't been checked against measurements. A rebuilt layer's shift of levels depends on the structure that its search ended in, which all the methods share. In 76 such layers a second search moved it by a mean 22% (0.24 eV) in r²SCAN+rVV10, and by up to 2 eV, with a change of sign. It moved 78 plain overlayers' shifts by a mean 4%, and seven of those by 0.05 to 0.5 eV."}], "members": [{"member": "0.9 per nm², or 1/6 for each (1×1) cell of the unreconstructed face", "note": "Its own record lists a doubt.", "r²SCAN+rVV10": 0.42, "RPBE": 0.44, "rev-vdW-DF2": 0.39}, {"member": "3.4 per nm², or 2/3 for each (1×1) cell of the unreconstructed face", "note": "Its own record lists a doubt.", "r²SCAN+rVV10": 0.85, "RPBE": 0.96, "rev-vdW-DF2": 0.82}, {"member": "7.7 per nm², or 3/2 for each (1×1) cell of the unreconstructed face", "note": "Its own record lists a doubt.", "r²SCAN+rVV10": 1.26, "RPBE": 1.27, "rev-vdW-DF2": 1.09}], "agreement": {"margin": 0.03, "RPBE against r²SCAN+rVV10": {"on_each_member's_sign": {"agree": 3, "disagree": 0}, "on_each_pair's_order": {"agree": 3, "disagree": 0}, "mean_difference": 0.0467, "mean_absolute_difference_as_percent_of_the_mean_size": 5.5, "mean_absolute_difference_in_changes_between_members_as_percent_of_their_mean_size": 11.9}, "rev-vdW-DF2 against r²SCAN+rVV10": {"on_each_member's_sign": {"agree": 3, "disagree": 0}, "on_each_pair's_order": {"agree": 3, "disagree": 0}, "mean_difference": -0.0767, "mean_absolute_difference_as_percent_of_the_mean_size": 9.1, "mean_absolute_difference_in_changes_between_members_as_percent_of_their_mean_size": 16.7}}}, {"quantity": "the energy to take off RuCl(g), in eV", "methods_and_checks": ["r²SCAN+rVV10. Each value is one local removal from the lowest structure that a search found, with ligands from within 5 Å. What stays behind was only relaxed, so a value is an upper bound, and can jump by several eV between members with the atom that was within reach and how well its hole heals. All the methods share those structures, so their agreement doesn't make such a jump a trend in etching. None has been checked against a measurement. The cell keeps the untreated lattice, so a modified layer can be strained. Energies have no zero-point, thermal or spin–orbit terms, and none is a barrier."], "members": [{"member": "0.9 per nm², or 1/6 for each (1×1) cell of the unreconstructed face", "note": "Bonds cut: 5 Ru–O. It had 1 of its 1 ligand already. Its own record lists a doubt.", "r²SCAN+rVV10": 7.95, "RPBE": 5.49, "rev-vdW-DF2": 7.57}, {"member": "3.4 per nm², or 2/3 for each (1×1) cell of the unreconstructed face", "note": "Bonds cut: 5 Ru–O. It had 1 of its 1 ligand already. Its own record lists a doubt.", "r²SCAN+rVV10": 7.74, "RPBE": 5.26, "rev-vdW-DF2": 7.58}], "agreement": {"margin": 0.03, "all methods": {"on_each_member's_sign": {"agree": 2, "disagree": 0}, "on_each_pair's_order": {"agree": 0, "disagree": 0, "too_close_to_tell": 1}}, "RPBE against r²SCAN+rVV10": {"on_each_member's_sign": {"agree": 2, "disagree": 0}, "on_each_pair's_order": {"agree": 1, "disagree": 0}, "mean_difference": -2.47, "mean_absolute_difference_as_percent_of_the_mean_size": 31.5, "mean_absolute_difference_in_changes_between_members_as_percent_of_their_mean_size": 9.5}, "rev-vdW-DF2 against r²SCAN+rVV10": {"on_each_member's_sign": {"agree": 2, "disagree": 0}, "on_each_pair's_order": {"agree": 0, "disagree": 0, "too_close_to_tell": 1}, "mean_difference": -0.27, "mean_absolute_difference_as_percent_of_the_mean_size": 3.4, "mean_absolute_difference_in_changes_between_members_as_percent_of_their_mean_size": 104.8}}}, {"quantity": "the energy to take off RuCl₄(g), in eV", "methods_and_checks": ["r²SCAN+rVV10. Each value is one local removal from the lowest structure that a search found, with ligands from within 5 Å. What stays behind was only relaxed, so a value is an upper bound, and can jump by several eV between members with the atom that was within reach and how well its hole heals. All the methods share those structures, so their agreement doesn't make such a jump a trend in etching. None has been checked against a measurement. The cell keeps the untreated lattice, so a modified layer can be strained. Energies have no zero-point, thermal or spin–orbit terms, and none is a barrier."], "members": [{"member": "3.4 per nm², or 2/3 for each (1×1) cell of the unreconstructed face", "note": "Bonds cut: 4 Ru–O and 4 Ru–Cl. It had 2 of its 4 ligands, and took 2 from other atoms. Its own record lists a doubt.", "r²SCAN+rVV10": 7.2, "RPBE": 2.9, "rev-vdW-DF2": 6.26}, {"member": "7.7 per nm², or 3/2 for each (1×1) cell of the unreconstructed face", "note": "Bonds cut: 1 Ru–O and 3 Ru–Cl. It had 4 of its 4 ligands already. Its own record lists a doubt.", "r²SCAN+rVV10": 3.05, "RPBE": -0.1, "rev-vdW-DF2": 2.88}], "agreement": {"margin": 0.03, "all methods": {"on_each_member's_sign": {"agree": 1, "disagree": 1}, "on_each_pair's_order": {"agree": 1, "disagree": 0}}, "RPBE against r²SCAN+rVV10": {"on_each_member's_sign": {"agree": 1, "disagree": 1}, "on_each_pair's_order": {"agree": 1, "disagree": 0}, "mean_difference": -3.73, "mean_absolute_difference_as_percent_of_the_mean_size": 72.7, "mean_absolute_difference_in_changes_between_members_as_percent_of_their_mean_size": 27.7}, "rev-vdW-DF2 against r²SCAN+rVV10": {"on_each_member's_sign": {"agree": 2, "disagree": 0}, "on_each_pair's_order": {"agree": 1, "disagree": 0}, "mean_difference": -0.555, "mean_absolute_difference_as_percent_of_the_mean_size": 10.8, "mean_absolute_difference_in_changes_between_members_as_percent_of_their_mean_size": 18.6}}}]}